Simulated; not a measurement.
{"series": "The 180° wall on (010), with the tetragonal pattern reversed and the polar layers in register, which is locally Pbca, moving so that the threefold oxygens pass through the cations' plane, into the next tetrahedron along c, in HfO₂, with N in place of O, with a charge of −1, at (0.25, 0.75, 0.25) of the non-polar parent's cell", "what_changes": "the biaxial strain", "about": "These values are gathered from the members' own records, and the series may have further members that aren't given here. A pair of members is compared in the methods that have both. The methods disagree on it if two put it in opposite orders, each by more than any stated margin, and it's otherwise too close to tell if one is within that margin. Signs are counted likewise. A percentage is null where the mean size is within the margin. Agreement between methods doesn't show that they're right.", "quantities": [{"quantity": "the defect's binding energy to the wall, in eV", "methods_and_checks": ["Plane-wave PAW DFT at 0 K in the DFT code. The structures are r²SCAN+rVV10's, and the other methods are single points on those, scaled to their own lattices. No measured binding energy was found. In cells of 1.5 to 2.25 times the area, those of 54 cases in wurtzites changed on average by 7% of their mean size (one more took another form), three in PbTiO₃ by 27% and nine in HfO₂ by 23%."], "members": [{"member": "−2%", "r²SCAN": 0.037, "LDA": 0.033, "HSE06": 0.043}, {"member": "0%", "r²SCAN": 0.056, "LDA": 0.043, "HSE06": 0.061}, {"member": "+1%", "r²SCAN": 0.071, "PBEsol": 0.061, "LDA": 0.052, "HSE06": 0.076}]}, {"quantity": "the barrier of the step through the defect, as the mean of its two directions, less the clean wall's, in eV", "methods_and_checks": ["Plane-wave PAW DFT at 0 K in the DFT code. The structures are r²SCAN+rVV10's, and the other methods are single points on those, scaled to their own lattices. These barriers are for a periodic cell, and none has been checked against a measurement. In AlN eight defects' effects on one changed by 100% of their mean size, on average, in a cell of twice the area."], "members": [{"member": "−2%", "note": "Switching carries the defect along, and a wall that leaves it behind wasn't calculated.", "r²SCAN+rVV10": 0.003, "r²SCAN": 0.017, "PBEsol": 0.007, "LDA": -0.008, "HSE06": 0.014}, {"member": "0%", "note": "Switching carries the defect along, and a wall that leaves it behind wasn't calculated.", "r²SCAN+rVV10": 0.013, "r²SCAN": 0.026, "PBEsol": 0.017, "LDA": 0.004, "HSE06": 0.025}, {"member": "+1%", "note": "Switching carries the defect along, and a wall that leaves it behind wasn't calculated.", "r²SCAN+rVV10": 0.013, "r²SCAN": 0.025, "PBEsol": 0.017, "LDA": 0.005, "HSE06": 0.025}], "agreement": {"margin": 0.02, "all methods": {"on_each_member's_sign": {"agree": 0, "disagree": 0, "too_close_to_tell": 3}, "on_each_pair's_order": {"agree": 0, "disagree": 0, "too_close_to_tell": 3}}, "r²SCAN against r²SCAN+rVV10": {"on_each_member's_sign": {"agree": 0, "disagree": 0, "too_close_to_tell": 3}, "on_each_pair's_order": {"agree": 0, "disagree": 0, "too_close_to_tell": 3}, "mean_difference": 0.013, "mean_absolute_difference_as_percent_of_the_mean_size": null, "mean_absolute_difference_in_changes_between_members_as_percent_of_their_mean_size": null}, "PBEsol against r²SCAN+rVV10": {"on_each_member's_sign": {"agree": 0, "disagree": 0, "too_close_to_tell": 3}, "on_each_pair's_order": {"agree": 0, "disagree": 0, "too_close_to_tell": 3}, "mean_difference": 0.004, "mean_absolute_difference_as_percent_of_the_mean_size": null, "mean_absolute_difference_in_changes_between_members_as_percent_of_their_mean_size": null}, "LDA against r²SCAN+rVV10": {"on_each_member's_sign": {"agree": 0, "disagree": 0, "too_close_to_tell": 3}, "on_each_pair's_order": {"agree": 0, "disagree": 0, "too_close_to_tell": 3}, "mean_difference": -0.00933, "mean_absolute_difference_as_percent_of_the_mean_size": null, "mean_absolute_difference_in_changes_between_members_as_percent_of_their_mean_size": null}, "HSE06 against r²SCAN+rVV10": {"on_each_member's_sign": {"agree": 0, "disagree": 0, "too_close_to_tell": 3}, "on_each_pair's_order": {"agree": 0, "disagree": 0, "too_close_to_tell": 3}, "mean_difference": 0.0117, "mean_absolute_difference_as_percent_of_the_mean_size": null, "mean_absolute_difference_in_changes_between_members_as_percent_of_their_mean_size": null}}}, {"quantity": "the highest climb to pass the defect, in the harder direction, less the clean wall's barrier, in eV", "methods_and_checks": ["Plane-wave PAW DFT at 0 K in the DFT code. The structures are r²SCAN+rVV10's, and the other methods are single points on those, scaled to their own lattices. These barriers are for a periodic cell, and none has been checked against a measurement. In AlN eight defects' effects on one changed by 100% of their mean size, on average, in a cell of twice the area."], "members": [{"member": "−2%", "note": "Switching carries the defect along, and a wall that leaves it behind wasn't calculated.", "r²SCAN+rVV10": 0.063, "r²SCAN": 0.071, "PBEsol": 0.065, "LDA": 0.061, "HSE06": 0.08}, {"member": "0%", "note": "Switching carries the defect along, and a wall that leaves it behind wasn't calculated.", "r²SCAN+rVV10": 0.082, "r²SCAN": 0.093, "PBEsol": 0.083, "LDA": 0.075, "HSE06": 0.103}, {"member": "+1%", "note": "Switching carries the defect along, and a wall that leaves it behind wasn't calculated.", "r²SCAN+rVV10": 0.095, "r²SCAN": 0.109, "PBEsol": 0.096, "LDA": 0.084, "HSE06": 0.119}], "agreement": {"margin": 0.02, "all methods": {"on_each_member's_sign": {"agree": 3, "disagree": 0}, "on_each_pair's_order": {"agree": 1, "disagree": 0, "too_close_to_tell": 2}}, "r²SCAN against r²SCAN+rVV10": {"on_each_member's_sign": {"agree": 3, "disagree": 0}, "on_each_pair's_order": {"agree": 1, "disagree": 0, "too_close_to_tell": 2}, "mean_difference": 0.011, "mean_absolute_difference_as_percent_of_the_mean_size": 13.7, "mean_absolute_difference_in_changes_between_members_as_percent_of_their_mean_size": 18.8}, "PBEsol against r²SCAN+rVV10": {"on_each_member's_sign": {"agree": 3, "disagree": 0}, "on_each_pair's_order": {"agree": 1, "disagree": 0, "too_close_to_tell": 2}, "mean_difference": 0.00133, "mean_absolute_difference_as_percent_of_the_mean_size": 1.7, "mean_absolute_difference_in_changes_between_members_as_percent_of_their_mean_size": 3.1}, "LDA against r²SCAN+rVV10": {"on_each_member's_sign": {"agree": 3, "disagree": 0}, "on_each_pair's_order": {"agree": 1, "disagree": 0, "too_close_to_tell": 2}, "mean_difference": -0.00667, "mean_absolute_difference_as_percent_of_the_mean_size": 8.3, "mean_absolute_difference_in_changes_between_members_as_percent_of_their_mean_size": 28.1}, "HSE06 against r²SCAN+rVV10": {"on_each_member's_sign": {"agree": 3, "disagree": 0}, "on_each_pair's_order": {"agree": 1, "disagree": 0, "too_close_to_tell": 2}, "mean_difference": 0.0207, "mean_absolute_difference_as_percent_of_the_mean_size": 25.8, "mean_absolute_difference_in_changes_between_members_as_percent_of_their_mean_size": 21.9}}}]}